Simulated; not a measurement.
{"formula": "YMg5Ag", "space_group": "Cmcm", "property": "Bader charges", "method": {"name": "r²SCAN, with Bader's analysis of the density", "program": "our DFT code", "known_error": "In our tests on over 100 crystals, our DFT code's and VASP's mean charges of an element differed by 0.01 e in the median, and by about 0.3 e at most, in perchlorates, where our DFT code's match a calculation with all the electrons."}, "notes": ["Sites are numbered by element in the order of the structure's list, and are given only where an element's atoms differ by 0.05 e or more.", "A Bader charge is not an oxidation state: in a salt it's usually smaller, and in an alloy it also counts how the atoms share the space.", "Our own script averages the atoms' charges, and gives any maximum of the density on a bond between two like atoms of a non-metal or metalloid to those atoms.", "Electrons between the atoms, as in an electride, count as an atom's unless the density has a maximum there."], "structure": {"cell": {"a": 4.676, "b": 10.315, "c": 13.238}, "sites": [["Y", "4c", 0, 0.13, 0.25], ["Mg", "4a", 0, 0, 0], ["Mg", "8f", 0, 0.2898, 0.5707], ["Mg", "8f", 0, 0.4221, 0.1368], ["Ag", "4c", 0, 0.8405, 0.25]], "relaxed_in": "r²SCAN", "starting_structure": "a guess, made by putting other elements into another crystal's structure, and relaxing or resizing it with learned potentials"}, "values": {"mean_charges_e": {"Y": 1.41, "Mg": 0.39, "Ag": -3.36}, "charges_of_unlike_sites_e": {"Mg1": -0.01, "Mg2": 0.07, "Mg3": 0.92}, "mean_basin_volumes_Å3": {"Y": 20.2, "Mg": 18.5, "Ag": 46.7}}, "ground_state": {"method": "r²SCAN", "program": "our DFT code", "energy_above_hull_meV_per_atom": 1, "magnetic_order": "none"}, "run_times": {"this_property": ["Our DFT code, r²SCAN single point with Bader charges (14 atoms, 288 k-points): 19 s on 16 vCPUs (AMD EPYC)."]}}